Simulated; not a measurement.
{"formula": "Cr3MoSe8", "space_group": "Pm", "property": "magnetic ground state among collinear orders", "method": {"name": "r²SCAN+rVV10", "program": "dft", "known_error": "On metals of V to Ni other than oxides and halides in our tests, it told rightly whether a magnet has a net moment or is an antiferromagnet in 82 of 96, made strong magnets' net moments 14% too large on average, and gave moments to 13 of 22 that have no magnetic order. Its competing phases and elements may have used one too. Put on one zero, their energies agreed within 0.13 meV per atom in nine of ten, but about one magnetic run in fifty ended in another state."}, "notes": ["The moments are spins alone, and a site's is that within a sphere whose radius is about 0.4 of its atom's shortest bond.", "A label such as Cr1 counts that element's sites, in the structure's order.", "r²SCAN+rVV10 can give a metal moments that are too large, or that the real one lacks, and can choose the wrong order."], "caution": "Some of these results are doubtful; see the notes after them.", "values": {"magnetic_order": "antiferromagnetic", "kind_of_order_is_decided_in_this_method": true, "net_moment_μB_per_formula_unit": 0.0, "site_moments_μB": {"Cr1": [2.17, -2.17], "Cr2": [1.94, -1.94], "Cr3": [2.17, -2.17], "Se1": [0.06, -0.06], "Se2": [0.06, -0.06], "Se3": [0.07, -0.07], "Se4": [0.07, -0.07], "Se5": [0.07, -0.07], "Se6": [0.07, -0.07]}, "list_of_orders": [{"order": "spins opposed in half of the Cr1–Cr3 pairs at 3.26 Å, none of the Cr1–Cr1 pairs at 5.82 Å, all of the Cr1–Cr2 pairs at 6.59 Å and none at 6.63 Å", "energy_meV_per_magnetic_atom": -103}, {"order": "the ground state's order (spins opposed in half of the Cr1–Cr3 pairs at 3.26 Å, none of the Cr1–Cr1 pairs at 5.82 Å, none of the Cr1–Cr2 pairs at 6.59 Å and none at 6.63 Å)", "energy_meV_per_magnetic_atom": -103}, {"order": "spins opposed in half of the Cr1–Cr3 pairs at 3.26 Å, none of the Cr1–Cr1 pairs at 5.82 Å, none of the Cr1–Cr2 pairs at 6.59 Å and all at 6.63 Å", "energy_meV_per_magnetic_atom": -103}, {"order": "spins opposed in all of the Cr1–Cr3 pairs at 3.26 Å, none of the Cr1–Cr1 pairs at 5.82 Å, none of the Cr1–Cr2 pairs at 6.59 Å and none at 6.63 Å", "energy_meV_per_magnetic_atom": -39}, {"order": "spins opposed in none of the Cr1–Cr3 pairs at 3.26 Å, none of the Cr1–Cr1 pairs at 5.82 Å, all of the Cr1–Cr2 pairs at 6.59 Å and all at 6.63 Å", "energy_meV_per_magnetic_atom": 0}]}, "structure": {"cell": {"a": 5.705, "b": 3.318, "c": 12.985, "beta": 98.38}, "sites": [["Cr", "1a", 0, 0, 0], ["Cr", "1a", 0.5044, 0, 0.5003], ["Cr", "1b", 0.5001, 0.5, 0.0004], ["Mo", "1b", 0.9982, 0.5, 0.5002], ["Se", "1a", 0.1307, 0, 0.3745], ["Se", "1a", 0.2142, 0, 0.6262], ["Se", "1a", 0.6256, 0, 0.8785], ["Se", "1a", 0.7067, 0, 0.1226], ["Se", "1b", 0.1255, 0.5, 0.878], ["Se", "1b", 0.2059, 0.5, 0.122], ["Se", "1b", 0.6175, 0.5, 0.3761], ["Se", "1b", 0.7, 0.5, 0.6246]], "relaxed_in": "r²SCAN+rVV10", "starting_structure": "a guess, made by putting other elements into another crystal's structure, and relaxing or resizing it with learned potentials"}, "ground_state": {"method": "r²SCAN+rVV10", "program": "dft", "energy_above_hull_meV_per_atom": 129}, "notes_on_the_results": {"notes": ["By their coarse meshes of k-points, the list's energies can be several meV off.", "The crystal's relaxation moved far from the starting structure.", "Another structure of this formula, one built by analogy in space group P-6m2, lies 5 meV per atom below the crystal.", "Spins are opposed in half of the Cr1–Cr3 pairs at 3.30 Å and in all of the Cr1–Cr1 pairs at 3.32 Å. The spins form (010) layers 1.7 Å apart, two up and two down.", "This is the lowest state found from 32 collinear starts. The list's distances and energies, per Cr, are from rougher runs with fewer k-points, on the structure relaxed from parallel spins. With the two compared states relaxed and with the full k-points, this state lies 139 meV per Cr below the state that parallel spins led to. The order that is lowest in the list has no final run to set against this one, so the pattern of the opposed spins is in doubt. Some spins of a parallel start turned over by themselves, so there is no relaxed parallel state to compare with. The list leaves out further states, from −103 up.", "The ground state's bands, in r²SCAN+rVV10, touch or overlap only slightly, and that functional can close a real gap."]}}